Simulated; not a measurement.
{"material": "F-43m CdSe(110) on Fm-3m MgO(100)", "family": "junctions of semiconductors and insulators", "design": {"substrate": "MgO", "film": "CdSe F-43m", "fit": 1}, "method": "One abrupt interface between two stoichiometric slabs in vacuum, at 0 K, with the film strained to the substrate. Indices are on the axes of each space group's standard setting. Each crystal was relaxed beforehand in r²SCAN+rVV10 in VASP. The learned potential PET-MAD ranked its faces and endings, and with D3 chose the arrangement, and but for magnetic metals and some other magnets set the film's thinning and inner displacements and each slab's far face, which DFT holds as they are. r²SCAN+rVV10 in our DFT code (PAW, 480 eV, dipole correction) relaxed up to 6 Å on each side of the interface, and the same atoms of each slab alone, for up to three pairs of endings. The values are those of the pair with the highest work of separation less the cost of its two cuts, which is the potential's less what the bare slabs gain in DFT. Band edges are those of the unstrained bulk crystals in HSE06, plus any spin–orbit shift from r²SCAN in VASP, lined up by the atoms' potentials in each slab's middle, and followed to the interface along any field there.", "check_against_measurements": {"summary": "The valence offsets were compared with published measurements on 103 pairs, whatever face was measured, and the conduction offsets on 40, many of them derived from measured gaps. They were 0.91 and 0.93 eV off (root mean square). Half of the valence offsets were within 0.38 eV, but 19 missed by over 1 eV, and the worst by 3.9 eV. Sorted afterwards, those with a face that is said to be made neutral by a partly filled plane, or with a warning of a field, did no better than predicting no change, and those with a gap of over 6 eV were about 1.2 eV off. The work and the dipole are unchecked. About a fifth of the library was added after this comparison: most of its magnets, ordered alloys and semimetals, every crystal of over 24 atoms, and those with Pr, Nd or a noble gas.", "properties": {"valence offset": {"bar": "missed, with a mean error in a change of 0.92 eV, against a bar of 0.35 and 1.76 for predicting no change", "least_change_taken_as_resolved": "0.95 eV"}, "conduction offset": {"bar": "missed, with a mean error in a change of 0.70 eV, against a bar of 0.35 and 1.42 for predicting no change", "least_change_taken_as_resolved": "0.95 eV"}}}, "known_limit": "Our DFT code often warns that a k-mesh, which is shifted off Γ, lacks the crystal's symmetry. For 107 bulk crystals with that warning, the HSE06 gaps were within 0.1 eV of VASP's. Its effect on the slabs is untested.", "warnings": ["Nothing tests how far the two crystals would react in time, or whether this interface could be grown. Other faces, endings or oxygen contents can give very different values."], "substrate": {"formula": "MgO", "space_group": "Fm-3m", "lattice_lengths_A": [4.185, 4.185, 4.185], "face": "(100)", "cells_in_the_ending": 1, "outer_planes_before_relaxing": "MgO, MgO at 2.1 Å", "on_the_relaxed_bare_face": "each element's outermost atom lies at a depth of 0.0 Å for O and 0.0 Å for Mg", "hse06_gap_eV": 6.69, "r2scan_rvv10_gap_without_spin_orbit_coupling_eV": 5.78, "spin_orbit_coupling_included": false, "bare_ionisation_energy_eV": 6.3, "bare_electron_affinity_eV": -0.39}, "film": {"formula": "CdSe", "space_group": "F-43m", "lattice_lengths_A": [6.111, 6.111, 6.111], "face": "(110)", "cells_in_the_ending": 1, "outer_planes_before_relaxing": "CdSe, CdSe at 2.2 Å", "on_the_relaxed_bare_face": "each element's outermost atom lies at a depth of 0.0 Å for Se and 0.7 Å for Cd", "note": "The lattice lengths are the unstrained crystal's, and the bare levels the strained film's.", "hse06_gap_eV": 1.39, "r2scan_rvv10_gap_without_spin_orbit_coupling_eV": 1.01, "spin_orbit_coupling_included": true, "bare_ionisation_energy_eV": 6.14, "bare_electron_affinity_eV": 4.75}, "fit": "2 cells of CdSe(110) on 6 of MgO(100), with [001] along [011], in 52.5 Å² and 152 atoms; the film is strained by +2.7% and −3.1% in the plane and +0.8% along its normal", "values": {"valence_offset_eV": 1.11, "conduction_offset_eV": -4.19, "work_of_separation_J_per_m2": 0.35, "shortest_distance_across_A": 2.42, "interface_dipole_eV": 0.95, "alignment": "straddling (type I), with the lower conduction edge in CdSe and the higher valence edge in CdSe"}, "standard_errors": {}, "definitions": {"valence_offset_eV": "The film's valence edge less the substrate's.", "conduction_offset_eV": "The film's conduction edge less the substrate's.", "work_of_separation_J_per_m2": "The energy to part the interface into two relaxed slabs, with the film still strained.", "shortest_distance_across_A": "The shortest distance between an atom of the substrate and one of the film.", "interface_dipole_eV": "How far joining raises the film's levels against the substrate's, from where a common vacuum level puts them."}, "search": ["the learned potential PET-MAD, with D3's dispersion, relaxed 32 placings, and has a work of separation of 0.51 J/m² for this one", "MgO ends, before relaxing and in one cell of its face, in MgO, MgO at 2.1 Å", "CdSe ends, before relaxing and in one cell of its face, in CdSe, CdSe at 2.2 Å"], "other_endings": [], "bonding": "shortest distance across 2.42 Å (Cd–O, the film's atom first); contacts within 1.17 times their covalent radii and 0.7 Å of both atoms' shortest: Cd–O 1.9 per nm² at 2.42 Å, Se–Mg 3.8 per nm² at 2.87 Å", "structure": {"cell_A": [[5.918, 0.0, 0.0], [0.0, 8.877, 0.0], [0.0, 0.0, 56.0]], "symbols": "Mg O Mg O Mg O Mg O Mg O Mg O Mg O Mg O Mg O Mg O Mg O Mg O Mg O Mg O Mg O Mg O Mg O Mg O Mg O Mg O Mg O Mg O Mg O Mg O Mg O Mg O Mg O Mg O Mg O Mg O Mg O Mg O Mg O Mg O Mg O Mg O Mg O Mg O Mg O Mg O Mg O Mg O Mg O Mg O Mg O Mg O Mg O Mg O Mg O Mg O Mg O Mg O Mg O Mg O Cd Se Cd Se Cd Se Cd Se Cd Se Cd Se Cd Se Cd Se Cd Se Cd Se Cd Se Cd Se Cd Se Cd Se Cd Se Cd Se Cd Se Cd Se Cd Se Cd Se Cd Se Cd Se", "substrate_atoms": 108, "positions_from_the_learned_potential_A": [[5.92, 8.88, 7.15], [1.48, 1.48, 7.14], [1.48, 1.48, 9.24], [5.92, 8.88, 9.26], [2.96, 2.96, 11.34], [1.48, 1.48, 11.35], [1.48, 1.48, 13.44], [0.0, 2.96, 13.44], [0.0, 0.0, 15.53], [1.48, 1.48, 15.53], [1.48, 1.48, 17.62], [2.96, 0.0, 17.62], [0.0, 8.87, 19.73], [1.48, 1.48, 19.69], [1.48, 1.47, 21.82], [0.0, 8.87, 21.79], [5.91, 0.01, 23.9], [1.47, 1.5, 23.88], [5.92, 2.96, 7.15], [1.48, 4.44, 7.14], [1.48, 4.44, 9.24], [5.92, 2.96, 9.26], [2.96, 5.92, 11.34], [1.48, 4.44, 11.35], [1.48, 4.44, 13.44], [0.0, 5.92, 13.44], [0.0, 2.96, 15.53], [1.48, 4.44, 15.53], [1.48, 4.44, 17.62], [2.96, 2.96, 17.62], [0.0, 2.96, 19.72], [1.48, 4.44, 19.69], [1.48, 4.44, 21.82], [0.0, 2.96, 21.77], [5.91, 2.96, 23.86], [1.47, 4.42, 23.89], [5.92, 5.92, 7.15], [1.48, 7.4, 7.14], [1.48, 7.4, 9.24], [5.92, 5.92, 9.26], [2.96, 8.88, 11.34], [1.48, 7.4, 11.35], [1.48, 7.4, 13.44], [0.0, 8.88, 13.44], [0.0, 5.92, 15.53], [1.48, 7.4, 15.53], [1.48, 7.4, 17.62], [2.96, 5.92, 17.62], [0.0, 5.92, 19.73], [1.48, 7.4, 19.7], [1.49, 7.4, 21.85], [0.0, 5.93, 21.79], [5.91, 5.91, 23.9], [1.47, 7.4, 23.96], [2.96, 8.88, 7.15], [4.44, 1.48, 7.14], [4.44, 1.48, 9.24], [2.96, 8.88, 9.26], [5.92, 2.96, 11.34], [4.44, 1.48, 11.35], [4.44, 1.48, 13.44], [2.96, 2.96, 13.44], [2.96, 0.0, 15.53], [4.44, 1.48, 15.53], [4.44, 1.48, 17.62], [5.92, 8.88, 17.62], [2.96, 8.87, 19.73], [4.44, 1.48, 19.69], [4.43, 1.47, 21.81], [2.96, 8.87, 21.8], [2.97, 0.02, 24.0], [4.45, 1.49, 23.86], [2.96, 2.96, 7.15], [4.44, 4.44, 7.14], [4.44, 4.44, 9.24], [2.96, 2.96, 9.26], [5.92, 5.92, 11.34], [4.44, 4.44, 11.35], [4.44, 4.44, 13.44], [2.96, 5.92, 13.44], [2.96, 2.96, 15.53], [4.44, 4.44, 15.53], [4.44, 4.44, 17.62], [5.92, 2.96, 17.62], [2.96, 2.96, 19.72], [4.44, 4.44, 19.69], [4.43, 4.45, 21.81], [2.96, 2.96, 21.77], [2.97, 2.96, 23.88], [4.45, 4.42, 23.86], [2.96, 5.92, 7.15], [4.44, 7.4, 7.14], [4.44, 7.4, 9.24], [2.96, 5.92, 9.26], [5.92, 8.88, 11.34], [4.44, 7.4, 11.35], [4.44, 7.4, 13.44], [2.96, 8.88, 13.44], [2.96, 5.92, 15.53], [4.44, 7.4, 15.53], [4.44, 7.4, 17.62], [5.92, 5.92, 17.62], [2.96, 5.92, 19.73], [4.44, 7.4, 19.7], [4.43, 7.4, 21.84], [2.96, 5.92, 21.8], [2.97, 5.9, 23.99], [4.45, 7.4, 23.92], [1.81, 7.37, 48.16], [2.96, 0.71, 48.86], [4.3, 0.71, 46.61], [5.76, 7.37, 46.46], [1.37, 7.36, 44.29], [2.83, 0.7, 44.37], [4.29, 0.69, 42.16], [5.75, 7.35, 42.16], [1.34, 7.35, 39.98], [2.79, 0.69, 39.98], [4.29, 0.69, 37.81], [5.75, 7.35, 37.81], [1.34, 7.35, 35.63], [2.79, 0.69, 35.63], [4.29, 0.69, 33.45], [5.75, 7.35, 33.45], [1.4, 7.36, 31.37], [2.83, 0.71, 31.23], [4.36, 0.7, 29.07], [5.8, 7.37, 29.16], [1.76, 7.39, 27.41], [2.98, 0.71, 26.81], [1.81, 2.93, 48.16], [2.96, 5.15, 48.86], [4.3, 5.15, 46.61], [5.76, 2.93, 46.46], [1.37, 2.92, 44.29], [2.83, 5.14, 44.37], [4.29, 5.13, 42.16], [5.75, 2.91, 42.16], [1.34, 2.91, 39.98], [2.79, 5.13, 39.98], [4.29, 5.13, 37.81], [5.75, 2.91, 37.81], [1.34, 2.91, 35.63], [2.79, 5.13, 35.63], [4.29, 5.13, 33.45], [5.75, 2.91, 33.45], [1.37, 2.92, 31.34], [2.83, 5.13, 31.23], [4.36, 5.17, 29.08], [5.79, 2.93, 29.12], [1.81, 2.95, 27.43], [2.98, 5.19, 26.81]], "relaxed_positions_A": [[5.92, 8.88, 7.15], [1.48, 1.48, 7.14], [1.48, 1.48, 9.24], [5.92, 8.88, 9.26], [2.96, 2.96, 11.34], [1.48, 1.48, 11.35], [1.48, 1.48, 13.44], [0.0, 2.96, 13.44], [0.0, 0.0, 15.53], [1.48, 1.48, 15.53], [1.48, 1.48, 17.62], [2.96, 0.0, 17.62], [-0.0, 8.87, 19.72], [1.48, 1.47, 19.72], [1.48, 1.48, 21.83], [0.01, 8.85, 21.84], [5.89, 0.03, 23.93], [1.46, 1.49, 23.92], [5.92, 2.96, 7.15], [1.48, 4.44, 7.14], [1.48, 4.44, 9.24], [5.92, 2.96, 9.26], [2.96, 5.92, 11.34], [1.48, 4.44, 11.35], [1.48, 4.44, 13.44], [0.0, 5.92, 13.44], [0.0, 2.96, 15.53], [1.48, 4.44, 15.53], [1.48, 4.44, 17.62], [2.96, 2.96, 17.62], [0.0, 2.96, 19.72], [1.48, 4.45, 19.72], [1.48, 4.44, 21.83], [0.0, 2.96, 21.78], [5.91, 2.96, 23.86], [1.46, 4.43, 23.91], [5.92, 5.92, 7.15], [1.48, 7.4, 7.14], [1.48, 7.4, 9.24], [5.92, 5.92, 9.26], [2.96, 8.88, 11.34], [1.48, 7.4, 11.35], [1.48, 7.4, 13.44], [0.0, 8.88, 13.44], [0.0, 5.92, 15.53], [1.48, 7.4, 15.53], [1.48, 7.4, 17.62], [2.96, 5.92, 17.62], [-0.0, 5.92, 19.72], [1.48, 7.4, 19.72], [1.48, 7.4, 21.8], [0.01, 5.94, 21.83], [5.89, 5.89, 23.93], [1.44, 7.4, 24.25], [2.96, 8.88, 7.15], [4.44, 1.48, 7.14], [4.44, 1.48, 9.24], [2.96, 8.88, 9.26], [5.92, 2.96, 11.34], [4.44, 1.48, 11.35], [4.44, 1.48, 13.44], [2.96, 2.96, 13.44], [2.96, 0.0, 15.53], [4.44, 1.48, 15.53], [4.44, 1.48, 17.62], [5.92, 8.88, 17.62], [2.96, 8.88, 19.72], [4.44, 1.47, 19.72], [4.43, 1.48, 21.82], [2.94, 8.86, 21.85], [2.99, 0.05, 24.01], [4.46, 1.5, 23.88], [2.96, 2.96, 7.15], [4.44, 4.44, 7.14], [4.44, 4.44, 9.24], [2.96, 2.96, 9.26], [5.92, 5.92, 11.34], [4.44, 4.44, 11.35], [4.44, 4.44, 13.44], [2.96, 5.92, 13.44], [2.96, 2.96, 15.53], [4.44, 4.44, 15.53], [4.44, 4.44, 17.62], [5.92, 2.96, 17.62], [2.96, 2.96, 19.72], [4.44, 4.45, 19.72], [4.43, 4.44, 21.82], [2.96, 2.96, 21.8], [2.97, 2.96, 23.91], [4.46, 4.42, 23.88], [2.96, 5.92, 7.15], [4.44, 7.4, 7.14], [4.44, 7.4, 9.24], [2.96, 5.92, 9.26], [5.92, 8.88, 11.34], [4.44, 7.4, 11.35], [4.44, 7.4, 13.44], [2.96, 8.88, 13.44], [2.96, 5.92, 15.53], [4.44, 7.4, 15.53], [4.44, 7.4, 17.62], [5.92, 5.92, 17.62], [2.96, 5.92, 19.72], [4.44, 7.4, 19.73], [4.43, 7.4, 21.86], [2.94, 5.94, 21.85], [2.99, 5.87, 24.0], [4.44, 7.4, 23.96], [1.89, 7.39, 48.01], [3.05, 0.74, 48.72], [4.39, 0.73, 46.47], [5.84, 7.39, 46.31], [1.46, 7.38, 44.14], [2.92, 0.73, 44.22], [4.38, 0.72, 42.02], [5.83, 7.37, 42.01], [1.42, 7.37, 39.84], [2.87, 0.72, 39.84], [4.38, 0.72, 37.66], [5.83, 7.37, 37.66], [1.42, 7.37, 35.48], [2.87, 0.72, 35.48], [4.38, 0.72, 33.31], [5.83, 7.37, 33.31], [1.4, 7.37, 31.11], [2.87, 0.71, 31.14], [4.39, 0.61, 28.98], [5.94, 7.38, 28.83], [1.61, 7.38, 26.66], [2.98, 0.74, 26.79], [1.89, 2.96, 48.01], [3.05, 5.17, 48.72], [4.39, 5.17, 46.47], [5.84, 2.95, 46.31], [1.46, 2.94, 44.14], [2.92, 5.16, 44.22], [4.38, 5.15, 42.02], [5.83, 2.94, 42.01], [1.42, 2.94, 39.84], [2.87, 5.15, 39.84], [4.38, 5.15, 37.66], [5.83, 2.94, 37.66], [1.42, 2.94, 35.48], [2.87, 5.15, 35.48], [4.38, 5.15, 33.31], [5.83, 2.94, 33.31], [1.43, 2.94, 31.15], [2.87, 5.16, 31.14], [4.39, 5.26, 28.98], [5.73, 2.94, 29.04], [1.75, 2.94, 27.34], [2.98, 5.14, 26.78]], "largest_force_eV_per_A": 0.076}, "run_times": ["structure search with the learned potential PET-MAD and D3 (152 atoms): 165 s on 16 vCPUs (AMD EPYC).", "r²SCAN+rVV10 potentials and edges of a bulk crystal in our DFT code, 2 runs (2 atoms): 6 s each on 16 vCPUs (Intel Xeon).", "HSE06 band edges of a bulk crystal in our DFT code, 2 runs (2 atoms): 4 to 11 s each on 16 vCPUs (AMD EPYC, Intel Xeon).", "r²SCAN+rVV10 relaxation of a slab in our DFT code, 3 runs (44 to 152 atoms): 48 to 903 s each on 16 vCPUs (AMD EPYC, Intel Xeon).", "r²SCAN+rVV10 single point of a slab in our DFT code, 3 runs (44 to 152 atoms): 34 to 371 s each on 16 vCPUs (AMD EPYC, Intel Xeon)."]}